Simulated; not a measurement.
{"title": "Diffusion of I through CoSi, as an interstitial", "series": ["I in silicides, between the sites", "Light impurities in CoSi, between the sites"], "method": "Plane-wave PAW DFT in VASP 6.6.1, in a neutral periodic cell of the ideal crystal, of fixed size, with no spin–orbit coupling. The supercells have no spin, though PBEsol tested the guest's main structures for a moment. The learned potentials PET-OMat-S 1.0 and PET-MAD-S 1.6 proposed structures and shaped the optimiser's steps, and give none of the values. r²SCAN relaxed them with quicker settings: a coarse 2×2×2 k-mesh, a smearing of 0.2 eV, a cutoff of 400 eV, and softer PAW datasets, some with fewer semicore shells. Those also gave the guest's force constants, by central differences with the host held still. Its final energies are single points at 500 eV, with the recommended or harder datasets, on a 5×5×5 mesh in the coarse mesh's density (Harris's energy), extrapolated from a smearing of 0.1 eV to none. For those each structure was given any symmetry that it had within 0.1 Å, and stretched to those datasets' lattice, which was relaxed at 800 eV. r²SCAN+rVV10, PBEsol and RPBE gave single points at those structures on the coarse mesh, stretched to each one's own lattice (for r²SCAN+rVV10 only to first order, by the pressure), and take r²SCAN's correction for the mesh and its force constants. Each relaxed its own gases and elements.", "search": "Between them the potentials found 49 forms and tried 261 paths. r²SCAN's runs on those that could matter numbered 84 for single points, 1 for relaxations and 2 for searches for saddles. Each new saddle that converged was followed down to its ends. Twenty random cases were searched again, harder and from another seed but with the same potentials. They gave no path that was over 0.02 eV (1%) lower. The guest may push out a host atom that stays near, but the crystal has no other defect. In a real film, grain boundaries are often much faster than the lattice.", "definitions": "A migration barrier is the highest saddle of the lowest path found on which the guest can travel without end in those directions, over its lowest form. Directions are on the conventional cell's three axes. The diffusivity is a lone interstitial's, from harmonic transition-state theory for each hop found, summed over the crystal's network of them. It counts only the guest's own vibrations, and leaves out the host's, tunnelling, recrossing, expansion, melting and changes of phase. The theory fails where a barrier is under a few kT, and an error of 0.1 eV is 0.75 decades at 400 °C. The activation energy and D₀ are those of the tangent to ln D against 1/kT. The permeability is the interstitials' steady flux times a film's thickness, with 1 bar of each named gas on one side and no guest on the other. It assumes a dilute solution, surfaces in equilibrium with the gases, and that no compound of the guest forms, so under a reactive gas it's only a coefficient, to be scaled down to the guest's real activity. A relaxation volume is the defect's swelling of the crystal at a fixed shape: the rise in the cell's pressure times its volume, over the bulk modulus for an even scaling of the perfect crystal. A free crystal's can differ much where the crystal is anisotropic or its atoms shift under pressure, and a small one even in sign. The strain energy is roughly what the even swelling would release, and hasn't been taken off.", "known_errors": "We found no sound measurement for this sort of guest and host, so these values are unchecked. In tests, a still finer mesh moved barriers by up to 0.04 eV (3%) in eight cases, harder datasets at 600 eV by up to 0.01 eV (1%) in six, and a self-consistent density by as much in five. The fine mesh's own correction can be 0.2 eV (about 10%), so the path that the coarse one chose may not be quite the lowest. The cell's size wasn't tested. Relaxation volumes come from the coarse mesh, and were up to 12% off for five interstitials, and probably about 20% for copper's vacancy, though one doubtful test gave 50%. A hop that seemed to lie well under the highest had only one single point, which can miss its top.", "doubts": ["Some of these results are doubtful; see the notes after them."], "host": {"name": "CoSi", "structure": "FeSi type", "space_group": "P2_13 (198)", "r²SCAN lattice constants, Å": [4.384, 4.384, 4.384], "r²SCAN bulk modulus, under a uniform stretch with no relaxation, GPa": 252, "supercell": "128 sites, about 12 Å or more from their images", "formation energy, eV per atom": {"r²SCAN": -0.51, "r²SCAN+rVV10": -0.53, "PBEsol": -0.74, "RPBE": -0.56}, "r²SCAN mean Bader charges, e": {"Co": -0.54, "Si": 0.54}}, "traps": "In r²SCAN, the Co vacancy binds this guest by 3.56 eV. That vacancy isn't a plain one: with the guest a host atom takes another element's site. In r²SCAN, the Si vacancy binds this guest by 8.62 eV. With vacancies in equilibrium, r²SCAN has at most about 10^-43 of the guests as interstitials at 400 °C. So a measured diffusivity would be that much lower, unless the guest moves faster with vacancies, which wasn't calculated. Such traps lower the effective diffusivity, but not the steady permeation by interstitials.", "values": {"migration barrier in all three dimensions, eV": {"static": {"r²SCAN": 2.69, "r²SCAN+rVV10": 2.73, "PBEsol": 2.64, "RPBE": 2.45}, "with zero-point energies": {"r²SCAN": 2.69, "r²SCAN+rVV10": 2.73, "PBEsol": 2.64, "RPBE": 2.45}}, "agreement": "r²SCAN, r²SCAN+rVV10, PBEsol and RPBE put the lowest static barrier from 2.45 to 2.73 eV, a spread of 10% of r²SCAN's value.", "diffusivity": {"log₁₀ D, with D in m²/s": {"100 °C": {"r²SCAN": -43.8, "r²SCAN+rVV10": -44.2, "PBEsol": -43.0, "RPBE": -40.5}, "400 °C": {"r²SCAN": -27.6, "r²SCAN+rVV10": -27.9, "PBEsol": -27.1, "RPBE": -25.8}, "800 °C": {"r²SCAN": -20.1, "r²SCAN+rVV10": -20.3, "PBEsol": -19.8, "RPBE": -19.0}}, "activation energy at 400 °C, eV": {"r²SCAN": 2.68, "r²SCAN+rVV10": 2.72, "PBEsol": 2.63, "RPBE": 2.44}, "log₁₀ D₀ at 400 °C, with D₀ in m²/s": {"r²SCAN": -7.5, "r²SCAN+rVV10": -7.5, "PBEsol": -7.5, "RPBE": -7.5}}, "log₁₀ of the permeability, in atoms m⁻¹ s⁻¹": {"under I₂": {"100 °C": {"r²SCAN": -186.1, "r²SCAN+rVV10": -184.6, "PBEsol": -169.6, "RPBE": -167.2}, "400 °C": {"r²SCAN": -95.8, "r²SCAN+rVV10": -95.0, "PBEsol": -86.6, "RPBE": -85.3}, "800 °C": {"r²SCAN": -53.9, "r²SCAN+rVV10": -53.4, "PBEsol": -48.1, "RPBE": -47.3}}, "under HI and H₂": {"100 °C": {"r²SCAN": -187.8, "r²SCAN+rVV10": -186.2, "PBEsol": -171.3, "RPBE": -168.4}, "400 °C": {"r²SCAN": -96.9, "r²SCAN+rVV10": -96.1, "PBEsol": -87.8, "RPBE": -86.2}, "800 °C": {"r²SCAN": -54.8, "r²SCAN+rVV10": -54.2, "PBEsol": -49.0, "RPBE": -48.0}}}}, "the lowest form, in r²SCAN": {"form": "The guest is on a site of Si, 0.08 Å from its centre. An atom of Si (2.8 Å from the guest) stands on a site of Co. An atom of Co (3.2 Å from the guest) lies off the sites, or shares one.", "guest's nearest atoms' distances, Å": {"Co": [2.41, 2.44, 2.44, 2.45, 2.47, 2.51], "Si": [2.77, 2.79, 2.83, 2.85, 2.89, 2.91, 2.91]}, "guest's Bader charge, e": -0.02, "guest's Bader volume, Å³": 17.0, "quanta of the guest's vibrations, meV": [22, 23, 24], "relaxation volume, Å³": 34.1, "strain energy of the fixed cell, eV": 0.68, "atoms around the guest (x y z from it, Å)": "Co 2.26 0.00 0.83; Co -1.44 1.37 -1.41; Co -0.09 -0.88 -2.27; Co 0.82 -2.31 0.01; Co 0.81 2.33 -0.15; Co -2.36 0.00 0.85; Si -0.37 -1.27 2.44; Si 2.23 -0.90 -1.41; Si 0.77 1.43 -2.32; Si -1.53 2.26 0.83; Si -2.34 -0.86 -1.47; Si -1.54 -2.35 0.74; Si 0.96 1.88 2.01; Co 0.92 0.17 3.07"}, "the highest saddle for travel in all three dimensions, in r²SCAN": {"on a hop in which": "an atom of Co moves 1.48 Å", "form": "The guest lies 1.16 Å from the nearest site, which is one of Si. Sites with no atom of their own within 0.7 Å: Si (1.2 Å from the guest), Co (1.3 Å from the guest). An atom of Co (2.2 Å from the guest) lies off the sites, or shares one. An atom of Si (2.3 Å from the guest) lies off the sites, or shares one.", "guest's nearest atoms' distances, Å": {"Co": [2.16, 2.25, 2.38, 2.77], "Si": [2.3, 2.34]}, "guest's Bader charge, e": -0.47, "guest's Bader volume, Å³": 17.5, "quanta of the guest's vibrations, meV": [25, 30, 33], "relaxation volume, Å³": 38.2, "strain energy of the fixed cell, eV": 0.85, "atoms around the guest (x y z from it, Å)": "Co 2.01 0.79 0.00; Co 0.01 -2.09 0.84; Si -1.61 1.27 1.05; Si -0.04 -1.17 -2.03; Co -0.99 1.41 -1.65; Co 0.07 2.69 0.65; Si 2.20 -1.84 -0.16; Si 1.41 1.35 2.14; Si -2.32 -1.82 -0.18; Si 1.38 1.27 -2.37; Si -0.08 -0.98 2.88; Co 2.21 -0.93 1.96; Co -2.27 -0.87 2.01; Co -3.19 0.40 -0.25; Co 2.18 -0.93 -2.38; Co -0.86 1.30 3.03; Co -2.22 -0.95 -2.48"}, "path": {"about": "These hops can be repeated without end, with any steps between forms that differ by under 0.35 Å, which are taken to have no barrier and aren't listed. Energies here are r²SCAN's with the quicker settings, which can be 0.1 eV or more off, over form A, which is the lowest. A form with no energy wasn't fully relaxed in DFT, and its shape may be a learned potential's.", "forms": {"A": {"energy, eV": 0.0, "form": "The guest is on a site of Si, 0.08 Å from its centre. An atom of Si (2.8 Å from the guest) stands on a site of Co. An atom of Co (3.2 Å from the guest) lies off the sites, or shares one.", "guest's nearest atoms' distances, Å": {"Co": [2.41, 2.44, 2.44, 2.45, 2.47, 2.51], "Si": [2.77, 2.79, 2.83, 2.85, 2.89, 2.91, 2.91]}}, "B": {"energy, eV": null, "form": "The guest is on a site of Si, 0.09 Å from its centre. Site with no atom of its own within 0.7 Å: Si (2.6 Å from the guest). An atom of Si (3.1 Å from the guest) lies off the sites, or shares one. An atom of Si (3.2 Å from the guest) lies off the sites, or shares one.", "guest's nearest atoms' distances, Å": {"Co": [2.42, 2.43, 2.44, 2.44, 2.45, 2.48, 2.49], "Si": [2.83, 2.84, 2.86, 2.88, 2.9, 3.09]}}, "C": {"energy, eV": null, "form": "The guest is on a site of Si, 0.1 Å from its centre. Site with no atom of its own within 0.7 Å: Si (2.6 Å from the guest). An atom of Si (2.8 Å from the guest) lies off the sites, or shares one. An atom of Si (3.4 Å from the guest) lies off the sites, or shares one.", "guest's nearest atoms' distances, Å": {"Co": [2.42, 2.45, 2.45, 2.48, 2.49, 2.49, 2.51], "Si": [2.8, 2.83, 2.84, 2.84, 2.87, 2.87]}}, "D": {"energy, eV": null, "form": "The guest lies 1.04 Å from the nearest site, which is one of Si. Sites with no atom of their own within 0.7 Å: Si (1.0 Å from the guest), Co (1.5 Å from the guest). An atom of Co (2.2 Å from the guest) lies off the sites, or shares one. An atom of Si (2.3 Å from the guest) lies off the sites, or shares one.", "guest's nearest atoms' distances, Å": {"Co": [2.18, 2.24, 2.42, 2.77], "Si": [2.3, 2.35]}}, "E": {"energy, eV": null, "form": "The guest is on a site of Co, 0.53 Å from its centre. An atom of Co (2.2 Å from the guest) lies off the sites, or shares one.", "guest's nearest atoms' distances, Å": {"Co": [2.19, 2.45, 2.54, 2.72, 2.73], "Si": [2.41, 2.42, 2.66, 2.8]}}, "F": {"energy, eV": null, "form": "The guest is on a site of Co, 0.24 Å from its centre. An atom of Co (2.2 Å from the guest) lies off the sites, or shares one.", "guest's nearest atoms' distances, Å": {"Co": [2.18, 2.56, 2.56, 2.58], "Si": [2.43, 2.57, 2.58, 2.58]}}, "G": {"energy, eV": null, "form": "The guest is on a site of Si, 0.18 Å from its centre. Site with no atom of its own within 0.7 Å: Si (2.6 Å from the guest). An atom of Si (2.7 Å from the guest) stands on a site of Co. An atom of Co (2.7 Å from the guest) lies off the sites, or shares one. An atom of Si (3.0 Å from the guest) lies off the sites, or shares one.", "guest's nearest atoms' distances, Å": {"Co": [2.42, 2.43, 2.45, 2.48, 2.5, 2.55, 2.65], "Si": [2.72, 2.8, 2.82, 2.87, 2.9, 2.94, 3.03]}}, "H": {"energy, eV": null, "form": "The guest is on a site of Si, 0.05 Å from its centre. Site with no atom of its own within 0.7 Å: Si (3.9 Å from the guest). An atom of Si (3.5 Å from the guest) lies off the sites, or shares one. An atom of Si (4.3 Å from the guest) lies off the sites, or shares one.", "guest's nearest atoms' distances, Å": {"Co": [2.4, 2.4, 2.42, 2.43, 2.43, 2.44, 2.44], "Si": [2.81, 2.82, 2.83, 2.84, 2.87, 2.92]}}}, "hops": [{"from": "A", "to": "B", "top, eV": null, "note": "No saddle was shown to join these forms. The path is a learned potential's or a straight one, which DFT checked only by single points."}, {"from": "B", "to": "C", "top, eV": null, "note": "No saddle was shown to join these forms. The path is a learned potential's or a straight one, which DFT checked only by single points."}, {"from": "C", "to": "D", "in which": "an atom of Si moves 2.35 Å and the guest moves 1.13 Å", "top, eV": 2.68}, {"from": "D", "to": "E", "in which": "an atom of Co moves 1.48 Å", "top, eV": 2.71}, {"from": "E", "to": "F", "top, eV": null, "note": "No saddle was shown to join these forms. The path is a learned potential's or a straight one, which DFT checked only by single points."}, {"from": "F", "to": "E", "top, eV": null, "note": "No saddle was shown to join these forms. The path is a learned potential's or a straight one, which DFT checked only by single points."}, {"from": "E", "to": "D", "in which": "an atom of Co moves 1.48 Å", "top, eV": 2.71}, {"from": "D", "to": "C", "in which": "an atom of Si moves 2.35 Å and the guest moves 1.13 Å", "top, eV": 2.68}, {"from": "C", "to": "B", "top, eV": null, "note": "No saddle was shown to join these forms. The path is a learned potential's or a straight one, which DFT checked only by single points."}, {"from": "B", "to": "G", "top, eV": null, "note": "No saddle was shown to join these forms. The path is a learned potential's or a straight one, which DFT checked only by single points."}, {"from": "G", "to": "H", "top, eV": null, "note": "No saddle was shown to join these forms. The path is a learned potential's or a straight one, which DFT checked only by single points."}, {"from": "H", "to": "B", "top, eV": null, "note": "No saddle was shown to join these forms. The path is a learned potential's or a straight one, which DFT checked only by single points."}, {"from": "B", "to": "A", "top, eV": null, "note": "No saddle was shown to join these forms. The path is a learned potential's or a straight one, which DFT checked only by single points."}]}, "notes_on_the_results": {"doubts": ["The fixed cell holds 0.68 eV of strain with the lowest interstitial, and in a larger one its energy would probably be lower by half of that or more.", "The fixed cell holds 0.85 eV of strain with the highest saddle, and in a larger one its energy would probably be lower by half of that or more.", "At a limiting saddle it's mostly the host's atoms that move, so its prefactor assumes a quantum of 20 meV for them."]}, "run_times": ["a perfect crystal, relaxed in r²SCAN in VASP, 4 runs (2 to 8 atoms): 74 to 259 s each on 32 vCPUs (AMD EPYC, Intel Xeon).", "a perfect crystal, relaxed in PBEsol in VASP, 3 runs (2 to 8 atoms): 35 to 140 s each on 32 vCPUs (AMD EPYC, Intel Xeon).", "a perfect crystal, relaxed in RPBE in VASP, 3 runs (2 to 8 atoms): 33 to 172 s each on 32 vCPUs (AMD EPYC, Intel Xeon).", "a perfect crystal, relaxed in r²SCAN+rVV10 in VASP, 3 runs (2 to 8 atoms): 77 to 322 s each on 32 vCPUs (AMD EPYC, Intel Xeon).", "a reference gas, relaxed in r²SCAN in VASP, with its vibrations, 3 runs (2 atoms): 191 to 381 s each on 16 vCPUs (AMD EPYC, Intel Xeon).", "a reference gas, relaxed in PBEsol in VASP, with its vibrations, 3 runs (2 atoms): 65 to 195 s each on 16 vCPUs (AMD EPYC).", "a reference gas, relaxed in RPBE in VASP, with its vibrations, 3 runs (2 atoms): 65 to 102 s each on 16 vCPUs (AMD EPYC).", "a reference gas, relaxed in r²SCAN+rVV10 in VASP, with its vibrations, 3 runs (2 atoms): 435 to 550 s each on 16 vCPUs (AMD EPYC, Intel Xeon).", "single points in r²SCAN and r²SCAN+rVV10 in VASP, with Bader charges by critic2, and r²SCAN's levels on the fine mesh, 4 runs (128 to 129 atoms): 3,190 to 11,124 s each on 32 vCPUs (AMD EPYC, Intel Xeon).", "a PBEsol single point in VASP, on the coarse mesh, 4 runs (128 to 129 atoms): 780 to 1,266 s each on 16 vCPUs (AMD EPYC, Intel Xeon).", "a RPBE single point in VASP, on the coarse mesh, 4 runs (128 to 129 atoms): 890 to 1,811 s each on 16 vCPUs (AMD EPYC, Intel Xeon).", "a search for forms and paths with the learned potential PET-OMat-S 1.0, which only proposes structures (129 atoms): 4,436 s on 8 vCPUs (AMD EPYC).", "a search for forms and paths with the learned potential PET-MAD-S 1.6, which only proposes structures (129 atoms): 4,617 s on 8 vCPUs (AMD EPYC).", "the choice of the next runs, with any further paths from the learned potential PET-OMat-S 1.0, 8 runs: 3 to 29 s each on 4 vCPUs (AMD EPYC, Intel Xeon).", "a r²SCAN single point in VASP, to screen a proposed structure, 84 runs (129 atoms): 832 to 2,614 s each on 16 vCPUs (AMD EPYC, Intel Xeon).", "a r²SCAN relaxation in VASP, with the guest's force constants (129 atoms): 2,206 s on 32 vCPUs (AMD EPYC).", "a r²SCAN search for a saddle in VASP, with the guest's force constants and a descent to its ends, 2 runs (129 atoms): 6,608 to 16,019 s each on 32 vCPUs (AMD EPYC, Intel Xeon).", "PBEsol single points in VASP, with and without spin, 2 runs (129 atoms): 2,772 to 3,711 s each on 16 vCPUs (AMD EPYC, Intel Xeon)."]}